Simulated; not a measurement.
{"material": "I4₁md NbAs(001) on Fm-3m PbTe(100)", "family": "metals on semiconductors and insulators", "design": {"substrate": "PbTe", "film": "NbAs", "fit": 1}, "method": "One abrupt interface between two stoichiometric slabs in vacuum, at 0 K, with the film strained to the substrate. The bulk runs that line the slabs up are on that build too, but HSE06's edges are from an earlier one, and keep the places that they have there against the middle of r²SCAN+rVV10's gap. Indices are on the axes of each space group's standard setting. Each crystal was relaxed beforehand in r²SCAN+rVV10 in VASP. The learned potential PET-MAD ranked its faces and endings, and with D3 chose the arrangement, and but for magnetic metals and some other magnets set the film's thinning and inner displacements and each slab's far face, which DFT holds as they are. On earlier builds of our DFT code (PAW, 480 eV, dipole correction), r²SCAN+rVV10 first relaxed up to 6 Å on each side of the interface, and the same atoms of each slab alone, for up to three pairs of endings. The reported pair is the one that then had the highest work of separation less the cost of its two cuts, which is the potential's less what the bare slabs gain in DFT. The (001) of NbAs is cut with its metal outermost. Wherever its bare slab's outer plane isn't yet wholly of As, the method starts that slab again with its outer bilayer slid and turned over, so that each Nb lies over an atom of As in the next bilayer, and each As over one of Nb. The film is then joined to the substrate again. PET-MAD, with D3, tries 48 placings of the two relaxed slabs as rigid bodies, and r²SCAN+rVV10 relaxes the best. That cell ends 0.07 J/m² below the first, so it's reported, and its positions from the learned potential are that placing's. In the reported joined cell, NbAs's outer plane is wholly of As. The other bare slab is the search's own, and may not be its lowest. Band edges are those of the unstrained bulk crystals in HSE06, plus any spin–orbit shift, lined up by the atoms' potentials in each slab's middle, and followed to the interface along any field there. The spin–orbit shifts of PbTe are HSE06's own, on that build. They're how far the whole zone's edges move, against the mean potential, when the coupling is turned on.", "check_against_measurements": {"summary": "The barriers were compared with published measurements on 249 pairs, whatever face was measured and with a pair's two barriers related by its measured gap, and were 0.45 eV off for electrons and 0.53 for holes (root mean square), with the largest misses on wide gaps. Their differences between two substrates under one metal beat predicting none, though for electrons only narrowly without the gaps of over 5 eV, but those between two metals on one substrate didn't: they were 0.44 eV off against 0.38, though 70% of those measured at 0.2 eV or more had the right sign. The works were compared with those of 62 pairs, mostly from liquid drops on ceramics or glass and then raised by 28% (the median by which the solid metals' calculated surface energies exceed their liquids' measured surface tensions), and were 0.76 J/m² too high on average, most of all on nitrides, SiC and diamond, and their differences were worse than predicting none (1.04 against 0.54 J/m²). The dipole is unchecked. Where two metals' barriers were calculated to differ by 0.65 eV or more, the measured difference was typically a third of that, so a ranking of metals is the calculation's, and may not hold in real contacts. The 25 electron barriers that were calculated at 0.6 eV or less, with 1.5 eV or more for holes, were 0.5 eV too low on average. About a fifth of the library was added after this comparison: most of its magnets, ordered alloys and semimetals, every crystal of over 24 atoms, and those with Pr, Nd or a noble gas. Eleven electron barriers with those metals, seven of them Cr's, were then 0.77 eV off, or 0.43 without Cr on BN, which was 2.2 eV too low. Three more were stopped unfinished.", "properties": {"electron barrier": {"bar": "missed, with an error in a change of substrate of 0.63 eV, against a bar of 0.40 and 1.31 for predicting no change", "least_change_taken_as_resolved": "0.65 eV"}, "hole barrier": {"bar": "missed, with an error in a change of substrate of 0.80 eV, against a bar of 0.40 and 1.71 for predicting no change", "least_change_taken_as_resolved": "0.8 eV"}}, "failed": {"a barrier's change between two metals on one substrate": "an error of 0.44 eV, against a bar of 0.40 and 0.38 for predicting no change", "work of separation": "an error in a change of 1.04 J/m², against a bar of 0.45 and 0.54 for predicting no change"}}, "known_limit": "Against measurements of liquid metals on crystals with a gap, this method's works of separation did worse than predicting no change. They are those of ideal, clean faces, and can be many times the measured ones, above all on diamond, SiC and nitrides. Our DFT code often warns that a k-mesh, which is shifted off Γ, lacks the crystal's symmetry. For 107 bulk crystals with that warning, the HSE06 gaps were within 0.1 eV of VASP's. Its effect on the slabs is untested.", "warnings": ["Nothing tests how far the two crystals would react in time, or whether this interface could be grown. Other faces, endings or oxygen contents can give very different values."], "caution": "Some of these results are doubtful; see the notes after them.", "substrate": {"formula": "PbTe", "space_group": "Fm-3m", "lattice_lengths_A": [6.508, 6.508, 6.508], "face": "(100)", "cells_in_the_ending": 1, "outer_planes_before_relaxing": "PbTe, PbTe at 3.3 Å", "on_the_relaxed_bare_face": "each element's outermost atom lies at a depth of 0.0 Å for Te and 0.2 Å for Pb", "hse06_gap_eV": 0.2, "r2scan_rvv10_gap_without_spin_orbit_coupling_eV": 1.03, "spin_orbit_coupling_included": true, "bare_ionisation_energy_eV": 4.7, "bare_electron_affinity_eV": 4.5}, "film": {"formula": "NbAs", "space_group": "I4_1md", "lattice_lengths_A": [3.454, 3.454, 11.718], "face": "(001)", "cells_in_the_ending": 1, "outer_planes_before_relaxing": "Nb, As at 1.0 Å, Nb at 2.9 Å", "on_the_relaxed_bare_face": "each element's outermost atom lies at a depth of 0.0 Å for As and 1.0 Å for Nb", "note": "The lattice lengths are the unstrained crystal's, and the bare levels the strained film's.", "bare_work_function_eV": 4.45}, "fit": "9 cells of NbAs(001) on 5 of PbTe(100), with [100] along [01-3], in 105.9 Å² and 142 atoms; the film is strained by −0.7% and −0.7% in the plane and +0.8% along its normal", "values": {"electron_barrier_eV": null, "hole_barrier_eV": null, "work_of_separation_J_per_m2": 0.46, "shortest_distance_across_A": null, "interface_dipole_eV": null}, "standard_errors": {"electron_barrier_eV": null, "hole_barrier_eV": null, "interface_dipole_eV": null}, "definitions": {"electron_barrier_eV": "The substrate's conduction edge less the Fermi level.", "hole_barrier_eV": "The Fermi level less the substrate's valence edge.", "work_of_separation_J_per_m2": "The energy to part the interface into two relaxed slabs, with the film still strained.", "shortest_distance_across_A": "The shortest distance between an atom of the substrate and one of the film.", "interface_dipole_eV": "How far joining raises the film's levels against the substrate's, from where a common vacuum level puts them.", "standard_errors": "Rough allowances for a field in a slab, charge in r²SCAN's bands or a semimetal's gap on the k-mesh. They aren't statistical, and leave out the method's own error."}, "search": ["the learned potential PET-MAD, with D3's dispersion, relaxed 32 placings, and has a work of separation of 2.42 J/m² for the first joined cell, against its own bare slabs", "PbTe ends, before relaxing and in one cell of its face, in PbTe, PbTe at 3.3 Å", "NbAs ends, before relaxing and in one cell of its face, in Nb, As at 1.0 Å, Nb at 2.9 Å"], "other_endings": [], "bonding": null, "structure": {"cell_A": [[4.602, 9.203, 0.0], [-9.203, 4.602, 0.0], [0.0, 0.0, 46.08]], "symbols": "Pb Te Pb Te Pb Te Pb Te Pb Te Pb Te Pb Te Pb Te Pb Te Pb Te Pb Te Pb Te Pb Te Pb Te Pb Te Pb Te Pb Te Pb Te Pb Te Pb Te Pb Te Pb Te Pb Te Pb Te Pb Te Pb Te Pb Te Pb Te Pb Te Pb Te Pb Te Pb Te Pb Te Pb Te Pb Te As Nb As Nb As Nb As Nb As Nb As Nb As Nb As Nb As Nb As Nb As Nb As Nb As Nb As Nb As Nb As Nb As Nb As Nb As Nb As Nb As Nb As Nb As Nb As Nb As Nb As Nb As Nb As Nb As Nb As Nb As Nb As Nb As Nb As Nb As Nb As Nb", "substrate_atoms": 70, "positions_from_the_learned_potential_A": [[-4.61, 4.61, 6.99], [-2.31, 6.9, 6.84], [-2.3, 6.9, 9.96], [-4.6, 4.6, 10.06], [-4.6, 4.6, 13.36], [-2.3, 6.9, 13.36], [-2.3, 6.9, 16.61], [-4.6, 4.6, 16.61], [-4.6, 4.6, 19.87], [-2.3, 6.9, 19.87], [-2.3, 6.89, 23.25], [-4.61, 4.59, 23.15], [-4.61, 4.59, 26.23], [-2.3, 6.89, 26.38], [-4.61, 9.21, 6.99], [-2.31, 11.51, 6.84], [-2.3, 11.5, 9.96], [-4.6, 9.2, 10.06], [-4.6, 9.2, 13.36], [-2.3, 11.5, 13.36], [-2.3, 11.5, 16.61], [-4.6, 9.2, 16.61], [-4.6, 9.2, 19.87], [-2.3, 11.5, 19.87], [-2.3, 11.49, 23.25], [-4.61, 9.19, 23.15], [-4.61, 9.19, 26.23], [-2.3, 11.49, 26.38], [-0.01, 0.01, 6.99], [-6.91, 6.9, 6.84], [-6.9, 6.9, 9.96], [-4.6, 13.8, 10.06], [0.0, 0.0, 13.36], [-6.9, 6.9, 13.36], [-6.9, 6.9, 16.61], [0.0, 0.0, 16.61], [0.0, 0.0, 19.87], [-6.9, 6.9, 19.87], [-6.9, 6.89, 23.25], [-4.61, 13.79, 23.15], [-4.61, 13.79, 26.23], [-6.91, 6.89, 26.38], [-0.01, 4.61, 6.99], [2.3, 6.9, 6.84], [2.3, 6.9, 9.96], [-0.0, 4.6, 10.06], [0.0, 4.6, 13.36], [2.3, 6.9, 13.36], [2.3, 6.9, 16.61], [0.0, 4.6, 16.61], [0.0, 4.6, 19.87], [2.3, 6.9, 19.87], [2.3, 6.89, 23.25], [-0.01, 4.59, 23.15], [-0.01, 4.59, 26.23], [2.3, 6.89, 26.38], [-0.01, 9.21, 6.99], [-2.31, 2.3, 6.84], [-2.3, 2.3, 9.96], [-0.0, 9.2, 10.06], [0.0, 9.2, 13.36], [-2.3, 2.3, 13.36], [-2.3, 2.3, 16.61], [0.0, 9.2, 16.61], [0.0, 9.2, 19.87], [-2.3, 2.3, 19.87], [-2.3, 2.29, 23.25], [-0.01, 9.19, 23.15], [-0.01, 9.19, 26.23], [-2.3, 2.29, 26.38], [-0.86, 7.6, 39.24], [-3.15, 6.83, 38.29], [-2.38, 8.36, 36.29], [-1.62, 6.06, 35.31], [-3.15, 6.83, 33.37], [-0.85, 7.59, 32.39], [3.75, 9.13, 29.59], [-4.68, 3.76, 30.6], [0.68, 10.66, 39.24], [-1.62, 9.9, 38.29], [-0.85, 11.43, 36.29], [-0.08, 9.13, 35.31], [-1.62, 9.89, 33.37], [0.68, 10.66, 32.39], [-0.85, 7.59, 29.59], [-7.75, 5.29, 30.6], [-2.39, 4.53, 39.24], [-4.69, 3.76, 38.29], [-3.92, 5.29, 36.29], [-3.15, 2.99, 35.31], [-4.68, 3.76, 33.37], [-2.38, 4.53, 32.39], [0.68, 2.99, 29.59], [-6.22, 8.36, 30.6], [2.21, 6.06, 39.24], [-0.09, 5.3, 38.29], [0.68, 6.83, 36.29], [1.45, 4.53, 35.31], [-0.08, 5.29, 33.37], [2.22, 6.06, 32.39], [-5.45, 6.06, 29.59], [-0.08, 5.29, 30.6], [3.75, 9.13, 39.24], [1.45, 8.36, 38.29], [2.22, 9.89, 36.29], [2.98, 7.59, 35.31], [1.45, 8.36, 33.37], [3.75, 9.13, 32.39], [0.68, 10.66, 29.59], [-1.62, 2.22, 30.6], [0.68, 3.0, 39.24], [-1.62, 2.23, 38.29], [-0.85, 3.76, 36.29], [-0.08, 1.46, 35.31], [-1.62, 2.22, 33.37], [0.68, 2.99, 32.39], [2.22, 6.06, 29.59], [-4.68, 11.43, 30.6], [-3.92, 9.13, 39.24], [-6.22, 8.36, 38.29], [-5.45, 9.89, 36.29], [-4.68, 7.59, 35.31], [-6.22, 8.36, 33.37], [-3.92, 9.13, 32.39], [-3.92, 9.13, 29.59], [1.45, 8.36, 30.6], [-2.39, 12.2, 39.24], [-4.69, 11.43, 38.29], [-3.92, 12.96, 36.29], [-3.15, 10.66, 35.31], [-4.68, 11.43, 33.37], [-2.38, 12.19, 32.39], [-2.38, 4.53, 29.59], [-1.62, 9.89, 30.6], [-5.46, 6.06, 39.24], [-7.76, 5.3, 38.29], [-6.99, 6.83, 36.29], [-6.22, 4.53, 35.31], [-7.75, 5.29, 33.37], [-5.45, 6.06, 32.39], [-2.38, 12.19, 29.59], [-3.15, 6.83, 30.6]], "relaxed_positions_A": [[-4.61, 4.61, 6.99], [-2.31, 6.9, 6.84], [-2.3, 6.9, 9.96], [-4.6, 4.6, 10.06], [-4.6, 4.6, 13.36], [-2.3, 6.9, 13.36], [-2.3, 6.9, 16.61], [-4.6, 4.6, 16.61], [-4.6, 4.6, 19.87], [-2.3, 6.9, 19.87], [-2.31, 6.89, 23.21], [-4.6, 4.59, 23.22], [-4.61, 4.59, 26.35], [-2.34, 6.9, 26.37], [-4.61, 9.21, 6.99], [-2.31, 11.51, 6.84], [-2.3, 11.5, 9.96], [-4.6, 9.2, 10.06], [-4.6, 9.2, 13.36], [-2.3, 11.5, 13.36], [-2.3, 11.5, 16.61], [-4.6, 9.2, 16.61], [-4.6, 9.2, 19.87], [-2.3, 11.5, 19.87], [-2.3, 11.49, 23.18], [-4.6, 9.19, 23.14], [-4.59, 9.19, 26.29], [-2.31, 11.48, 26.32], [-0.01, 0.01, 6.99], [-6.91, 6.9, 6.84], [-6.9, 6.9, 9.96], [-4.6, 13.8, 10.06], [0.0, 0.0, 13.36], [-6.9, 6.9, 13.36], [-6.9, 6.9, 16.61], [0.0, 0.0, 16.61], [0.0, 0.0, 19.87], [-6.9, 6.9, 19.87], [-6.9, 6.9, 23.2], [-4.6, 13.8, 23.15], [-4.62, 13.79, 26.3], [-6.9, 6.9, 26.32], [-0.01, 4.61, 6.99], [2.3, 6.9, 6.84], [2.3, 6.9, 9.96], [-0.0, 4.6, 10.06], [0.0, 4.6, 13.36], [2.3, 6.9, 13.36], [2.3, 6.9, 16.61], [0.0, 4.6, 16.61], [0.0, 4.6, 19.87], [2.3, 6.9, 19.87], [2.3, 6.9, 23.19], [-0.01, 4.6, 23.23], [0.01, 4.59, 26.36], [2.31, 6.9, 26.32], [-0.01, 9.21, 6.99], [-2.31, 2.3, 6.84], [-2.3, 2.3, 9.96], [-0.0, 9.2, 10.06], [0.0, 9.2, 13.36], [-2.3, 2.3, 13.36], [-2.3, 2.3, 16.61], [0.0, 9.2, 16.61], [0.0, 9.2, 19.87], [-2.3, 2.3, 19.87], [-2.29, 2.29, 23.22], [-0.0, 9.2, 23.2], [-0.0, 9.2, 26.33], [-2.26, 2.28, 26.38], [-0.85, 7.6, 39.19], [-3.15, 6.83, 38.25], [-2.38, 8.36, 36.25], [-1.62, 6.06, 35.26], [-3.15, 6.82, 33.32], [-0.85, 7.59, 32.35], [3.75, 9.11, 29.52], [-4.68, 3.76, 30.56], [0.68, 10.66, 39.19], [-1.62, 9.9, 38.25], [-0.85, 11.43, 36.25], [-0.08, 9.13, 35.26], [-1.61, 9.89, 33.32], [0.68, 10.66, 32.35], [-0.84, 7.59, 29.55], [-7.75, 5.29, 30.56], [-2.39, 4.53, 39.19], [-4.69, 3.76, 38.25], [-3.92, 5.29, 36.25], [-3.15, 2.99, 35.26], [-4.68, 3.76, 33.32], [-2.38, 4.52, 32.34], [0.69, 2.99, 29.54], [-6.22, 8.36, 30.56], [2.21, 6.06, 39.19], [-0.09, 5.3, 38.25], [0.68, 6.82, 36.25], [1.45, 4.52, 35.26], [-0.09, 5.29, 33.32], [2.22, 6.06, 32.37], [-5.46, 6.06, 29.55], [-0.08, 5.29, 30.55], [3.75, 9.13, 39.19], [1.45, 8.36, 38.25], [2.22, 9.89, 36.25], [2.99, 7.59, 35.26], [1.45, 8.36, 33.32], [3.75, 9.13, 32.34], [0.67, 10.66, 29.54], [-1.62, 2.22, 30.53], [0.68, 2.99, 39.19], [-1.62, 2.23, 38.25], [-0.85, 3.76, 36.25], [-0.08, 1.46, 35.26], [-1.62, 2.22, 33.31], [0.68, 2.99, 32.35], [2.22, 6.06, 29.58], [-4.68, 11.43, 30.57], [-3.92, 9.13, 39.19], [-6.22, 8.36, 38.25], [-5.45, 9.89, 36.25], [-4.68, 7.59, 35.26], [-6.22, 8.36, 33.32], [-3.92, 9.12, 32.34], [-3.92, 9.14, 29.52], [1.45, 8.36, 30.56], [-2.39, 12.2, 39.19], [-4.69, 11.43, 38.25], [-3.92, 12.96, 36.25], [-3.15, 10.66, 35.26], [-4.68, 11.43, 33.32], [-2.38, 12.19, 32.37], [-2.38, 4.53, 29.54], [-1.62, 9.89, 30.56], [-5.46, 6.06, 39.19], [-7.76, 5.3, 38.25], [-6.99, 6.82, 36.25], [-6.22, 4.52, 35.26], [-7.75, 5.29, 33.32], [-5.45, 6.06, 32.35], [-2.38, 12.19, 29.58], [-3.15, 6.83, 30.54]], "largest_force_eV_per_A": 0.026}, "notes_on_the_results": {"warnings": ["Spin–orbit coupling may close or invert PbTe's gap, so its edges may be out by a few tenths of an eV.", "The joined cell has rearranged, moving an atom of Nb in NbAs by 2.1 Å, and another search could end elsewhere.", "Alone, the slab of NbAs has rearranged, moving an atom of Nb by 2.1 Å, much as in the joined cell. Its bare levels are that slab's, and the work is measured against it.", "The new slab is one more start, and not a search of the face's reconstructions, and the second joined cell is one more placing. A lower joined cell would have a higher work, and could have another line-up and dipole. The comparison with measurements had each search's own bare slabs and joined cell, so it doesn't test a work that is found this way.", "The two joined cells are within 0.15 J/m² of each other, so either may form.", "The comparison with measurements had no search of the whole zone, and took every spin–orbit shift from r²SCAN, so it doesn't test how the edges of PbTe are found here."], "why_null": "Values of electron_barrier_eV, hole_barrier_eV, shortest_distance_across_A, interface_dipole_eV and bonding that aren't known to be sound are left out."}, "run_times": ["structure search with the learned potential PET-MAD and D3 (142 atoms): 325 s on 16 vCPUs (AMD EPYC).", "r²SCAN+rVV10 potentials and edges of a bulk crystal in our DFT code (2 atoms): 8 s on 16 vCPUs (Intel Xeon).", "HSE06 band edges of a bulk crystal in our DFT code (2 atoms): 7 s on 16 vCPUs (AMD EPYC).", "r²SCAN+rVV10 relaxation of a slab in our DFT code, 3 runs (70 to 142 atoms): 26 to 502 s each on 16 vCPUs (AMD EPYC, Intel Xeon).", "r²SCAN+rVV10 single point of a slab in our DFT code (142 atoms): 284 s on 60 vCPUs (Intel Xeon).", "r²SCAN+rVV10 single point of a slab in our DFT code, 2 runs (70 to 72 atoms): 62 to 90 s each on 16 vCPUs (AMD EPYC).", "r²SCAN+rVV10 single point of a slab in our DFT code, 2 runs (70 to 142 atoms): 186 to 257 s each on 16 vCPUs (AMD EPYC).", "r²SCAN+rVV10 single point of a slab in our DFT code, 2 runs (72 atoms): 97 to 141 s each on 8 vCPUs (AMD EPYC).", "potentials and band edges of a bulk crystal in our DFT code, in r²SCAN+rVV10 (2 atoms): 4 s on 16 vCPUs (Intel Xeon).", "r²SCAN+rVV10 relaxation of a slab in our DFT code (72 atoms): 134 s on 8 vCPUs (AMD EPYC).", "search of a film's placings with the learned potential PET-MAD and D3 (142 atoms): 87 s on 16 vCPUs (AMD EPYC).", "r²SCAN+rVV10 relaxation of a slab in our DFT code (142 atoms): 413 s on 16 vCPUs (Intel Xeon).", "r²SCAN+rVV10 single point of a slab in our DFT code (142 atoms): 185 s on 32 vCPUs (AMD EPYC).", "HSE06 band edges of PbTe, at listed points and over the zone, in our DFT code (2 atoms): 8 s on 16 vCPUs (AMD EPYC).", "HSE06 band edges of PbTe over the zone, without and with spin–orbit coupling, each started from r²SCAN, in our DFT code (2 atoms): 23 s on 16 vCPUs (Intel Xeon)."]}